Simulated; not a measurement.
{"material": "I4/mmm Ca₄As₂O(001) on Fm-3m NaCl(100)", "family": "junctions of semiconductors and insulators", "design": {"substrate": "NaCl", "film": "Ca4As2O", "fit": 1}, "method": "One abrupt interface between two stoichiometric slabs in vacuum, at 0 K, with the film strained to the substrate. Indices are on the axes of each space group's standard setting. Each crystal was relaxed beforehand in r²SCAN+rVV10 in VASP. The learned potential PET-MAD ranked its faces and endings, and with D3 chose the arrangement, and but for magnetic metals and some other magnets set the film's thinning and inner displacements and each slab's far face, which DFT holds as they are. r²SCAN+rVV10 in our DFT code (PAW, 480 eV, dipole correction) relaxed up to 6 Å on each side of the interface, and the same atoms of each slab alone, for up to three pairs of endings. The values are those of the pair with the highest work of separation less the cost of its two cuts, which is the potential's less what the bare slabs gain in DFT. Band edges are those of the unstrained bulk crystals in HSE06, plus any spin–orbit shift from r²SCAN in VASP, lined up by the atoms' potentials in each slab's middle, and followed to the interface along any field there.", "check_against_measurements": {"summary": "The valence offsets were compared with published measurements on 103 pairs, whatever face was measured, and the conduction offsets on 40, many of them derived from measured gaps. They were 0.91 and 0.93 eV off (root mean square). Half of the valence offsets were within 0.38 eV, but 19 missed by over 1 eV, and the worst by 3.9 eV. Sorted afterwards, those with a face that is said to be made neutral by a partly filled plane, or with a warning of a field, did no better than predicting no change, and those with a gap of over 6 eV were about 1.2 eV off. The work and the dipole are unchecked. About a fifth of the library was added after this comparison: most of its magnets, ordered alloys and semimetals, every crystal of over 24 atoms, and those with Pr, Nd or a noble gas.", "properties": {"valence offset": {"bar": "missed, with a mean error in a change of 0.92 eV, against a bar of 0.35 and 1.76 for predicting no change", "least_change_taken_as_resolved": "0.95 eV"}, "conduction offset": {"bar": "missed, with a mean error in a change of 0.70 eV, against a bar of 0.35 and 1.42 for predicting no change", "least_change_taken_as_resolved": "0.95 eV"}}}, "known_limit": "Our DFT code often warns that a k-mesh, which is shifted off Γ, lacks the crystal's symmetry. For 107 bulk crystals with that warning, the HSE06 gaps were within 0.1 eV of VASP's. Its effect on the slabs is untested.", "warnings": ["Nothing tests how far the two crystals would react in time, or whether this interface could be grown. Other faces, endings or oxygen contents can give very different values."], "substrate": {"formula": "NaCl", "space_group": "Fm-3m", "lattice_lengths_A": [5.551, 5.551, 5.551], "face": "(100)", "cells_in_the_ending": 1, "outer_planes_before_relaxing": "NaCl, NaCl at 2.8 Å", "on_the_relaxed_bare_face": "each element's outermost atom lies at a depth of 0.0 Å for Cl and 0.1 Å for Na", "hse06_gap_eV": 6.69, "r2scan_rvv10_gap_without_spin_orbit_coupling_eV": 6.02, "spin_orbit_coupling_included": false, "bare_ionisation_energy_eV": 7.54, "bare_electron_affinity_eV": 0.85}, "film": {"formula": "Ca4As2O", "space_group": "I4/mmm", "lattice_lengths_A": [4.53, 4.53, 15.358], "face": "(001)", "cells_in_the_ending": 1, "outer_planes_before_relaxing": "Ca, As at 0.5 Å, Ca₂O at 2.6 Å", "on_the_relaxed_bare_face": "each element's outermost atom lies at a depth of 0.0 Å for Ca, 0.4 Å for As and 2.5 Å for O", "note": "The lattice lengths are the unstrained crystal's, and the bare levels the strained film's.", "hse06_gap_eV": 1.86, "r2scan_rvv10_gap_without_spin_orbit_coupling_eV": 1.55, "spin_orbit_coupling_included": true, "bare_ionisation_energy_eV": 3.63, "bare_electron_affinity_eV": 1.77}, "fit": "4 cells of Ca₄As₂O(001) on 5 of NaCl(100), with [100] along [01-3], in 77.0 Å² and 154 atoms; the film is strained by −3.1% and −3.1% in the plane and +1.6% along its normal", "values": {"valence_offset_eV": 4.18, "conduction_offset_eV": -0.65, "work_of_separation_J_per_m2": 0.33, "shortest_distance_across_A": 2.97, "interface_dipole_eV": 0.27, "alignment": "straddling (type I), with the lower conduction edge in Ca₄As₂O and the higher valence edge in Ca₄As₂O"}, "standard_errors": {}, "definitions": {"valence_offset_eV": "The film's valence edge less the substrate's.", "conduction_offset_eV": "The film's conduction edge less the substrate's.", "work_of_separation_J_per_m2": "The energy to part the interface into two relaxed slabs, with the film still strained.", "shortest_distance_across_A": "The shortest distance between an atom of the substrate and one of the film.", "interface_dipole_eV": "How far joining raises the film's levels against the substrate's, from where a common vacuum level puts them."}, "search": ["the learned potential PET-MAD, with D3's dispersion, relaxed 32 placings, and has a work of separation of 0.53 J/m² for this one", "NaCl ends, before relaxing and in one cell of its face, in NaCl, NaCl at 2.8 Å", "Ca₄As₂O ends, before relaxing and in one cell of its face, in Ca, As at 0.5 Å, Ca₂O at 2.6 Å"], "other_endings": [], "bonding": "shortest distance across 2.97 Å (Ca–Cl, the film's atom first); contacts within 1.17 times their covalent radii and 0.7 Å of both atoms' shortest: Ca–Cl 5.2 per nm² at 2.97–3.06 Å, As–Na 1.3 per nm² at 3.02 Å, Ca–Na 5.2 per nm² at 3.46–3.52 Å", "structure": {"cell_A": [[3.925, 7.851, 0.0], [-7.851, 3.925, 0.0], [0.0, 0.0, 53.76]], "symbols": "Na Cl Na Cl Na Cl Na Cl Na Cl Na Cl Na Cl Na Cl Na Cl Na Cl Na Cl Na Cl Na Cl Na Cl Na Cl Na Cl Na Cl Na Cl Na Cl Na Cl Na Cl Na Cl Na Cl Na Cl Na Cl Na Cl Na Cl Na Cl Na Cl Na Cl Na Cl Na Cl Na Cl Na Cl Na Cl Ca As Ca Ca O As Ca Ca As Ca Ca O As Ca Ca As Ca Ca O As Ca Ca As Ca Ca O As Ca Ca As Ca Ca O As Ca Ca As Ca Ca O As Ca Ca As Ca Ca O As Ca Ca As Ca Ca O As Ca Ca As Ca Ca O As Ca Ca As Ca Ca O As Ca Ca As Ca Ca O As Ca Ca As Ca Ca O As Ca", "substrate_atoms": 70, "positions_from_the_learned_potential_A": [[0.0, 7.85, 6.76], [-1.96, 5.89, 6.65], [-1.95, 5.89, 9.46], [-3.92, 7.85, 9.49], [-3.93, 3.93, 12.26], [-1.96, 5.89, 12.26], [-1.96, 5.89, 15.04], [-0.0, 3.93, 15.04], [-3.93, 3.93, 17.81], [-1.96, 5.89, 17.81], [-1.87, 5.88, 20.53], [-3.9, 4.0, 20.65], [-4.04, 4.09, 23.36], [-1.63, 6.02, 23.56], [-3.92, 3.92, 6.76], [-1.96, 9.81, 6.65], [-1.95, 9.82, 9.46], [-7.85, 3.92, 9.49], [-3.93, 7.85, 12.26], [-1.96, 9.81, 12.26], [-1.96, 9.81, 15.04], [-0.0, 7.85, 15.04], [-3.93, 7.85, 17.81], [-1.96, 9.81, 17.81], [-1.97, 9.84, 20.48], [-3.9, 7.76, 20.6], [-3.62, 7.75, 23.24], [-2.02, 9.93, 23.12], [-3.92, 7.85, 6.76], [-5.89, 5.89, 6.65], [-5.88, 5.89, 9.46], [0.0, 3.92, 9.49], [0.0, 0.0, 12.26], [-5.89, 5.89, 12.26], [-5.89, 5.89, 15.04], [-3.93, 3.93, 15.04], [0.0, 0.0, 17.81], [-5.89, 5.89, 17.81], [-5.95, 5.86, 20.56], [3.83, 7.86, 20.61], [3.66, 7.69, 23.29], [-6.16, 5.66, 23.58], [-7.85, 3.92, 6.76], [1.97, 5.89, 6.65], [1.97, 5.89, 9.46], [0.0, 7.85, 9.49], [0.0, 3.93, 12.26], [1.96, 5.89, 12.26], [1.96, 5.89, 15.04], [-3.93, 7.85, 15.04], [0.0, 3.93, 17.81], [1.96, 5.89, 17.81], [1.98, 5.8, 20.56], [0.01, 3.91, 20.75], [0.04, 3.85, 23.69], [2.18, 5.49, 23.59], [0.0, 3.92, 6.76], [-1.96, 1.96, 6.65], [-1.95, 1.97, 9.46], [-3.92, 3.92, 9.49], [0.0, 7.85, 12.26], [-1.96, 1.96, 12.26], [-1.96, 1.96, 15.04], [3.93, 7.85, 15.04], [0.0, 7.85, 17.81], [-1.96, 1.96, 17.81], [-1.98, 2.03, 20.53], [0.07, 7.85, 20.65], [-0.03, 8.15, 23.32], [-2.12, 2.18, 23.56], [-4.78, 8.6, 47.11], [-1.84, 9.58, 46.68], [-2.82, 7.61, 44.53], [-3.8, 10.56, 44.53], [-4.78, 8.6, 44.59], [-1.84, 9.58, 42.38], [-4.78, 8.6, 41.84], [-1.84, 9.58, 39.41], [-4.78, 8.6, 38.88], [-3.8, 10.56, 36.73], [-2.82, 7.61, 36.73], [-1.84, 9.58, 36.72], [-2.82, 2.71, 34.58], [-1.84, 9.58, 34.04], [-4.78, 8.6, 31.61], [-1.84, 9.58, 31.07], [-2.83, 7.62, 28.89], [-3.78, 10.56, 28.89], [-4.79, 8.61, 28.85], [-1.81, 9.55, 26.76], [-2.75, 2.62, 26.3], [-6.75, 4.67, 47.11], [-3.8, 5.65, 46.68], [-4.78, 3.69, 44.53], [-5.76, 6.63, 44.53], [-6.74, 4.67, 44.59], [-3.8, 5.65, 42.38], [-6.74, 4.67, 41.84], [-3.8, 5.65, 39.41], [-6.74, 4.67, 38.88], [-5.76, 6.63, 36.73], [-4.78, 3.69, 36.73], [-3.8, 5.65, 36.72], [-0.86, 6.63, 34.58], [-3.8, 5.65, 34.04], [-6.74, 4.67, 31.61], [-3.8, 5.65, 31.07], [-4.77, 3.68, 28.91], [-5.76, 6.64, 28.93], [-6.73, 4.68, 28.89], [-3.8, 5.64, 26.76], [-0.95, 6.56, 26.3], [-0.86, 6.64, 47.11], [2.09, 7.61, 46.68], [1.1, 5.65, 44.53], [0.12, 8.6, 44.53], [-0.86, 6.63, 44.59], [2.09, 7.61, 42.38], [-0.86, 6.63, 41.84], [2.09, 7.61, 39.41], [-0.85, 6.63, 38.88], [0.13, 8.6, 36.73], [1.11, 5.65, 36.73], [2.09, 7.62, 36.72], [-6.74, 4.67, 34.58], [2.09, 7.62, 34.04], [-0.86, 6.63, 31.61], [2.09, 7.61, 31.07], [1.1, 5.67, 28.94], [0.11, 8.59, 28.92], [-0.87, 6.63, 28.92], [2.09, 7.64, 26.77], [-6.64, 4.75, 26.27], [-2.82, 2.71, 47.11], [0.13, 3.69, 46.68], [-0.86, 1.73, 44.53], [-1.84, 4.67, 44.53], [-2.82, 2.71, 44.59], [0.13, 3.69, 42.38], [-2.82, 2.71, 41.84], [0.13, 3.69, 39.41], [-2.82, 2.71, 38.88], [-1.84, 4.67, 36.73], [-0.85, 1.73, 36.73], [0.13, 3.69, 36.72], [-4.78, 8.6, 34.58], [0.13, 3.69, 34.04], [-2.82, 2.71, 31.61], [0.13, 3.69, 31.07], [-0.85, 1.71, 28.93], [-1.84, 4.66, 28.95], [-2.81, 2.69, 28.95], [0.11, 3.7, 26.78], [-4.89, 8.71, 26.29]], "relaxed_positions_A": [[0.0, 7.85, 6.76], [-1.96, 5.89, 6.65], [-1.95, 5.89, 9.46], [-3.92, 7.85, 9.49], [-3.93, 3.93, 12.26], [-1.96, 5.89, 12.26], [-1.96, 5.89, 15.04], [0.0, 3.93, 15.04], [-3.93, 3.93, 17.81], [-1.96, 5.89, 17.81], [-1.87, 5.88, 20.61], [-3.91, 4.0, 20.61], [-4.02, 4.1, 23.41], [-1.66, 6.0, 23.48], [-3.92, 3.92, 6.76], [-1.96, 9.81, 6.65], [-1.95, 9.82, 9.46], [-7.85, 3.92, 9.49], [-3.93, 7.85, 12.26], [-1.96, 9.81, 12.26], [-1.96, 9.81, 15.04], [0.0, 7.85, 15.04], [-3.93, 7.85, 17.81], [-1.96, 9.81, 17.81], [-1.96, 9.84, 20.51], [-3.91, 7.77, 20.56], [-3.67, 7.74, 23.25], [-1.99, 9.89, 23.11], [-3.92, 7.85, 6.76], [-5.89, 5.89, 6.65], [-5.88, 5.89, 9.46], [0.0, 3.92, 9.49], [0.0, 0.0, 12.26], [-5.89, 5.89, 12.26], [-5.89, 5.89, 15.04], [-3.93, 3.93, 15.04], [0.0, 0.0, 17.81], [-5.89, 5.89, 17.81], [-5.95, 5.85, 20.65], [3.83, 7.84, 20.58], [3.68, 7.7, 23.34], [-6.14, 5.68, 23.5], [-7.85, 3.92, 6.76], [1.97, 5.89, 6.65], [1.97, 5.89, 9.46], [0.0, 7.85, 9.49], [0.0, 3.93, 12.26], [1.96, 5.89, 12.26], [1.96, 5.89, 15.04], [-3.93, 7.85, 15.04], [0.0, 3.93, 17.81], [1.96, 5.89, 17.81], [1.97, 5.8, 20.64], [0.01, 3.9, 20.64], [0.04, 3.85, 23.79], [2.14, 5.53, 23.49], [0.0, 3.92, 6.76], [-1.96, 1.96, 6.65], [-1.95, 1.97, 9.46], [-3.92, 3.92, 9.49], [0.0, 7.85, 12.26], [-1.96, 1.96, 12.26], [-1.96, 1.96, 15.04], [3.93, 7.85, 15.04], [0.0, 7.85, 17.81], [-1.96, 1.96, 17.81], [-1.98, 2.03, 20.62], [0.06, 7.85, 20.6], [0.02, 8.09, 23.34], [-2.1, 2.17, 23.5], [-4.79, 8.61, 47.15], [-1.84, 9.59, 46.72], [-2.83, 7.63, 44.57], [-3.81, 10.57, 44.56], [-4.79, 8.61, 44.62], [-1.84, 9.59, 42.41], [-4.79, 8.61, 41.88], [-1.84, 9.59, 39.45], [-4.79, 8.61, 38.91], [-3.81, 10.57, 36.76], [-2.82, 7.63, 36.76], [-1.84, 9.59, 36.76], [-2.82, 2.72, 34.61], [-1.84, 9.59, 34.07], [-4.79, 8.61, 31.64], [-1.84, 9.59, 31.11], [-2.83, 7.64, 28.92], [-3.79, 10.58, 28.91], [-4.8, 8.62, 28.84], [-1.83, 9.57, 26.79], [-2.76, 2.63, 26.36], [-6.75, 4.69, 47.15], [-3.81, 5.66, 46.72], [-4.79, 3.7, 44.57], [-5.77, 6.65, 44.56], [-6.75, 4.68, 44.62], [-3.81, 5.66, 42.41], [-6.75, 4.68, 41.88], [-3.81, 5.67, 39.45], [-6.75, 4.68, 38.91], [-5.77, 6.65, 36.76], [-4.79, 3.7, 36.76], [-3.81, 5.67, 36.76], [-0.86, 6.65, 34.61], [-3.81, 5.67, 34.07], [-6.75, 4.68, 31.64], [-3.8, 5.67, 31.11], [-4.78, 3.69, 28.93], [-5.76, 6.65, 28.95], [-6.73, 4.69, 28.86], [-3.81, 5.65, 26.77], [-0.96, 6.58, 26.35], [-0.86, 6.65, 47.15], [2.08, 7.63, 46.72], [1.1, 5.67, 44.57], [0.12, 8.61, 44.56], [-0.86, 6.65, 44.62], [2.08, 7.63, 42.41], [-0.86, 6.65, 41.88], [2.08, 7.63, 39.45], [-0.86, 6.65, 38.91], [0.12, 8.61, 36.76], [1.1, 5.67, 36.76], [2.08, 7.63, 36.76], [-6.75, 4.68, 34.61], [2.08, 7.63, 34.07], [-0.86, 6.65, 31.64], [2.08, 7.63, 31.11], [1.1, 5.68, 28.95], [0.11, 8.6, 28.93], [-0.88, 6.64, 28.87], [2.09, 7.65, 26.77], [-6.65, 4.76, 26.34], [-2.83, 2.73, 47.15], [0.12, 3.7, 46.72], [-0.87, 1.74, 44.57], [-1.85, 4.68, 44.56], [-2.83, 2.72, 44.62], [0.12, 3.7, 42.41], [-2.82, 2.72, 41.88], [0.12, 3.7, 39.45], [-2.82, 2.72, 38.91], [-1.84, 4.68, 36.76], [-0.86, 1.74, 36.76], [0.12, 3.7, 36.76], [-4.79, 8.61, 34.61], [0.12, 3.7, 34.07], [-2.82, 2.72, 31.64], [0.12, 3.7, 31.11], [-0.85, 1.73, 28.95], [-1.85, 4.68, 28.96], [-2.82, 2.71, 28.89], [0.11, 3.71, 26.81], [-4.88, 8.72, 26.35]], "largest_force_eV_per_A": 0.054}, "run_times": ["structure search with the learned potential PET-MAD and D3 (154 atoms): 125 s on 16 vCPUs (AMD EPYC).", "r²SCAN+rVV10 potentials and edges of a bulk crystal in our DFT code, 2 runs (2 to 7 atoms): 4 to 5 s each on 16 vCPUs (AMD EPYC).", "HSE06 band edges of a bulk crystal in our DFT code, 2 runs (2 to 7 atoms): 5 to 9 s each on 16 vCPUs (AMD EPYC, Intel Xeon).", "r²SCAN+rVV10 relaxation of a slab in our DFT code, 3 runs (70 to 154 atoms): 40 to 615 s each on 16 vCPUs (AMD EPYC, Intel Xeon).", "r²SCAN+rVV10 single point of a slab in our DFT code, 3 runs (70 to 154 atoms): 92 to 425 s each on 16 vCPUs (Intel Xeon)."]}